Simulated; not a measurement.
{"material": "Cmm2 V₂MoO₈(010) on P6₃/mmc InSe(0001)", "family": "junctions of semiconductors and insulators", "design": {"substrate": "InSe", "film": "V2MoO8", "fit": 1}, "method": "One abrupt interface between two stoichiometric slabs in vacuum, at 0 K, with the film strained to the substrate. Indices are on the axes of each space group's standard setting. Each crystal was relaxed beforehand in r²SCAN+rVV10 in VASP. The learned potential PET-MAD ranked its faces and endings, and with D3 chose the arrangement, and but for magnetic metals and some other magnets set the film's thinning and inner displacements and each slab's far face, which DFT holds as they are. r²SCAN+rVV10 in our DFT code (PAW, 480 eV, dipole correction) relaxed up to 6 Å on each side of the interface, and the same atoms of each slab alone, for up to three pairs of endings. The values are those of the pair with the highest work of separation less the cost of its two cuts, which is the potential's less what the bare slabs gain in DFT. Band edges are those of the unstrained bulk crystals in HSE06, plus any spin–orbit shift from r²SCAN in VASP, lined up by the atoms' potentials in each slab's middle, and followed to the interface along any field there.", "check_against_measurements": {"summary": "The valence offsets were compared with published measurements on 103 pairs, whatever face was measured, and the conduction offsets on 40, many of them derived from measured gaps. They were 0.91 and 0.93 eV off (root mean square). Half of the valence offsets were within 0.38 eV, but 19 missed by over 1 eV, and the worst by 3.9 eV. Sorted afterwards, those with a face that is said to be made neutral by a partly filled plane, or with a warning of a field, did no better than predicting no change, and those with a gap of over 6 eV were about 1.2 eV off. The work and the dipole are unchecked. About a fifth of the library was added after this comparison: most of its magnets, ordered alloys and semimetals, every crystal of over 24 atoms, and those with Pr, Nd or a noble gas.", "properties": {"valence offset": {"bar": "missed, with a mean error in a change of 0.92 eV, against a bar of 0.35 and 1.76 for predicting no change", "least_change_taken_as_resolved": "0.95 eV"}, "conduction offset": {"bar": "missed, with a mean error in a change of 0.70 eV, against a bar of 0.35 and 1.42 for predicting no change", "least_change_taken_as_resolved": "0.95 eV"}}}, "known_limit": "Our DFT code often warns that a k-mesh, which is shifted off Γ, lacks the crystal's symmetry. For 107 bulk crystals with that warning, the HSE06 gaps were within 0.1 eV of VASP's. Its effect on the slabs is untested.", "warnings": ["Nothing tests how far the two crystals would react in time, or whether this interface could be grown. Other faces, endings or oxygen contents can give very different values."], "caution": "Some of these results are doubtful; see the notes after them.", "substrate": {"formula": "InSe", "space_group": "P6_3/mmc", "lattice_lengths_A": [4.026, 4.026, 16.911], "face": "(0001)", "cells_in_the_ending": 1, "outer_planes_before_relaxing": "Se, In at 1.3 Å", "on_the_relaxed_bare_face": "each element's outermost atom lies at a depth of 0.0 Å for Se and 1.3 Å for In", "hse06_gap_eV": 1.12, "r2scan_rvv10_gap_without_spin_orbit_coupling_eV": 0.81, "spin_orbit_coupling_included": true, "bare_ionisation_energy_eV": 5.69, "bare_electron_affinity_eV": 4.57}, "film": {"formula": "V2MoO8", "space_group": "Cmm2", "lattice_lengths_A": [3.654, 19.198, 3.999], "face": "(010)", "cells_in_the_ending": 1, "outer_planes_before_relaxing": "O, VO at 0.4 Å, O at 2.1 Å", "on_the_relaxed_bare_face": "each element's outermost atom lies at a depth of 0.0 Å for O, 0.5 Å for V and 4.1 Å for Mo", "note": "The lattice lengths are the unstrained crystal's, and the bare levels the strained film's.", "hse06_gap_eV": 1.95, "r2scan_rvv10_gap_without_spin_orbit_coupling_eV": 1.01, "spin_orbit_coupling_included": true, "bare_ionisation_energy_eV": 8.04, "bare_electron_affinity_eV": 6.09}, "fit": "2 cells of V₂MoO₈(010) on 2 of InSe(0001), with [001] along [11-20], in 28.1 Å² and 90 atoms; the film is strained by +0.7% and −4.6% in the plane and +1.8% along its normal", "values": {"valence_offset_eV": -1.85, "conduction_offset_eV": -1.02, "work_of_separation_J_per_m2": 0.31, "shortest_distance_across_A": 3.24, "interface_dipole_eV": 0.5, "alignment": "staggered (type II), with the lower conduction edge in V₂MoO₈ and the higher valence edge in InSe"}, "standard_errors": {"valence_offset_eV": 0.2, "conduction_offset_eV": 0.2, "interface_dipole_eV": 0.2}, "definitions": {"valence_offset_eV": "The film's valence edge less the substrate's.", "conduction_offset_eV": "The film's conduction edge less the substrate's.", "work_of_separation_J_per_m2": "The energy to part the interface into two relaxed slabs, with the film still strained.", "shortest_distance_across_A": "The shortest distance between an atom of the substrate and one of the film.", "interface_dipole_eV": "How far joining raises the film's levels against the substrate's, from where a common vacuum level puts them.", "standard_errors": "Rough allowances for tied endings, a field in a slab, charge in r²SCAN's bands or a semimetal's gap on the k-mesh. They aren't statistical, and leave out the method's own error."}, "search": ["the learned potential PET-MAD, with D3's dispersion, relaxed 32 placings, and has a work of separation of 0.31 J/m² for this one", "InSe ends, before relaxing and in one cell of its face, in Se, In at 1.3 Å", "V₂MoO₈ ends, before relaxing and in one cell of its face, in O, VO at 0.4 Å, O at 2.1 Å"], "other_endings": [], "bonding": "shortest distance across 3.24 Å (V–Se, the film's atom first); contacts within 1.17 times their covalent radii and 0.7 Å of both atoms' shortest: none", "structure": {"cell_A": [[4.026, 0.0, 0.0], [0.0, 6.973, 0.0], [0.0, 0.0, 67.2]], "symbols": "Se In In Se Se In In Se Se In In Se Se In In Se Se In In Se Se In In Se O V O O Mo O O O O V O O V O O Mo O O O O V O O V O O Mo O O O O V O O V O O Mo O O O O V O O V O O Mo O O O O V O O V O O Mo O O O O V O", "substrate_atoms": 24, "positions_from_the_learned_potential_A": [[0.01, 2.33, 7.19], [2.02, 1.17, 8.46], [2.01, 1.16, 11.26], [0.0, 2.32, 12.53], [2.01, 1.16, 15.66], [0.0, 2.32, 16.93], [0.0, 2.32, 19.72], [2.01, 1.16, 20.98], [0.0, 2.32, 24.11], [2.01, 1.16, 25.38], [2.01, 1.15, 28.18], [4.02, 2.3, 29.43], [2.02, 5.82, 7.19], [0.01, 4.66, 8.46], [0.0, 4.65, 11.26], [2.01, 5.81, 12.53], [0.0, 4.65, 15.66], [2.01, 5.81, 16.93], [2.01, 5.81, 19.72], [0.0, 4.65, 20.98], [2.01, 5.81, 24.11], [4.03, 4.65, 25.39], [4.02, 4.61, 28.18], [2.0, 5.79, 29.39], [1.68, 4.09, 60.01], [2.04, 2.34, 59.51], [3.63, 5.83, 59.66], [1.8, 5.82, 57.79], [2.04, 5.82, 55.89], [3.73, 5.82, 55.9], [1.48, 4.08, 55.89], [1.81, 2.34, 54.0], [3.75, 5.68, 52.26], [2.17, 5.84, 52.27], [1.79, 4.06, 51.8], [1.79, 5.8, 50.22], [2.17, 4.1, 49.74], [3.75, 3.93, 49.75], [1.8, 4.09, 48.02], [2.07, 4.11, 46.12], [3.76, 4.04, 46.12], [1.52, 5.83, 46.13], [1.81, 4.09, 44.23], [3.75, 3.94, 42.49], [2.17, 4.1, 42.5], [1.79, 5.8, 42.03], [1.79, 4.06, 40.45], [2.17, 2.36, 39.97], [3.75, 5.67, 39.98], [1.8, 5.83, 38.25], [2.04, 5.82, 36.36], [3.73, 5.82, 36.34], [1.48, 4.08, 36.35], [1.77, 2.34, 34.48], [3.63, 5.82, 32.54], [2.04, 5.83, 32.72], [1.67, 4.05, 32.22], [1.68, 0.6, 60.01], [2.04, 5.82, 59.51], [3.63, 2.34, 59.66], [1.8, 2.34, 57.79], [2.04, 2.33, 55.89], [3.73, 2.34, 55.9], [1.48, 0.59, 55.89], [1.81, 5.83, 54.0], [3.75, 2.19, 52.26], [2.17, 2.36, 52.27], [1.79, 0.57, 51.8], [1.79, 2.32, 50.22], [2.17, 0.61, 49.74], [3.75, 0.44, 49.75], [1.8, 0.6, 48.02], [2.07, 0.62, 46.12], [3.76, 0.55, 46.12], [1.52, 2.34, 46.13], [1.81, 0.6, 44.23], [3.75, 0.45, 42.49], [2.17, 0.62, 42.5], [1.79, 2.32, 42.03], [1.79, 0.57, 40.45], [2.17, 5.84, 39.97], [3.75, 2.19, 39.98], [1.8, 2.34, 38.25], [2.04, 2.33, 36.37], [3.72, 2.33, 36.35], [1.48, 0.59, 36.35], [1.81, 5.82, 34.43], [3.63, 2.33, 32.65], [2.04, 2.34, 32.77], [1.67, 0.6, 32.23]], "relaxed_positions_A": [[0.01, 2.33, 7.19], [2.02, 1.17, 8.46], [2.01, 1.16, 11.26], [0.0, 2.32, 12.53], [2.01, 1.16, 15.66], [0.0, 2.32, 16.93], [0.0, 2.32, 19.72], [2.01, 1.16, 20.98], [0.0, 2.32, 24.11], [2.01, 1.16, 25.38], [2.0, 1.16, 28.17], [4.02, 2.31, 29.44], [2.02, 5.82, 7.19], [0.01, 4.66, 8.46], [0.0, 4.65, 11.26], [2.01, 5.81, 12.53], [0.0, 4.65, 15.66], [2.01, 5.81, 16.93], [2.01, 5.81, 19.72], [0.0, 4.65, 20.98], [2.01, 5.81, 24.11], [4.03, 4.65, 25.39], [4.01, 4.62, 28.18], [2.0, 5.8, 29.42], [1.7, 4.09, 59.97], [2.06, 2.34, 59.47], [3.65, 5.83, 59.62], [1.82, 5.82, 57.75], [2.06, 5.82, 55.85], [3.75, 5.82, 55.86], [1.5, 4.08, 55.85], [1.82, 2.34, 53.96], [3.76, 5.68, 52.22], [2.18, 5.84, 52.23], [1.81, 4.06, 51.76], [1.81, 5.8, 50.18], [2.18, 4.1, 49.7], [3.76, 3.93, 49.71], [1.82, 4.09, 47.98], [2.08, 4.1, 46.08], [3.77, 4.03, 46.08], [1.54, 5.83, 46.09], [1.82, 4.08, 44.19], [3.76, 3.93, 42.45], [2.18, 4.1, 42.46], [1.81, 5.8, 41.99], [1.81, 4.06, 40.41], [2.18, 2.35, 39.93], [3.76, 5.67, 39.94], [1.82, 5.83, 38.21], [2.03, 5.82, 36.31], [3.72, 5.82, 36.29], [1.47, 4.09, 36.34], [1.77, 2.34, 34.45], [3.65, 5.82, 32.52], [2.06, 5.83, 32.66], [1.69, 4.05, 32.18], [1.7, 0.6, 59.97], [2.06, 5.82, 59.47], [3.65, 2.34, 59.62], [1.82, 2.33, 57.75], [2.06, 2.33, 55.85], [3.75, 2.33, 55.86], [1.5, 0.59, 55.85], [1.82, 5.83, 53.96], [3.76, 2.19, 52.22], [2.18, 2.36, 52.23], [1.81, 0.57, 51.76], [1.81, 2.32, 50.18], [2.18, 0.61, 49.7], [3.76, 0.44, 49.71], [1.82, 0.6, 47.98], [2.08, 0.62, 46.08], [3.77, 0.55, 46.08], [1.54, 2.34, 46.09], [1.82, 0.6, 44.19], [3.76, 0.45, 42.45], [2.18, 0.61, 42.46], [1.81, 2.32, 41.99], [1.81, 0.57, 40.41], [2.18, 5.84, 39.93], [3.76, 2.19, 39.94], [1.82, 2.34, 38.21], [2.03, 2.33, 36.32], [3.72, 2.34, 36.3], [1.47, 0.59, 36.34], [1.81, 5.83, 34.39], [3.65, 2.34, 32.67], [2.06, 2.34, 32.72], [1.69, 0.62, 32.18]], "largest_force_eV_per_A": 0.067}, "notes_on_the_results": {"warnings": ["The slab of V₂MoO₈ carries a field, by which its levels are put 0.19 eV lower at the interface than in its middle. The values are less sure for that.", "In the slab of V₂MoO₈, the elements' potentials have shifted from the bulk's by amounts that differ by 0.32 eV, and their mean places its edges.", "Alone, the slab of V₂MoO₈ has states deep in its gap, as a face that isn't fully reconstructed does. Its bare levels, the dipole and the work may therefore be far from a real surface's, and so may the line-up where the crystals hardly bond.", "In r²SCAN's narrower gaps the two crystals' bands overlap, so charge that passes between them may make the offsets too small."]}, "run_times": ["structure search with the learned potential PET-MAD and D3 (90 atoms): 195 s on 16 vCPUs (AMD EPYC).", "r²SCAN+rVV10 potentials and edges of a bulk crystal in our DFT code, 2 runs (8 to 11 atoms): 8 to 14 s each on 16 vCPUs (Intel Xeon).", "HSE06 band edges of a bulk crystal in our DFT code, 2 runs (8 to 11 atoms): 14 to 19 s each on 16 vCPUs (Intel Xeon).", "r²SCAN+rVV10 relaxation of a slab in our DFT code, 3 runs (24 to 90 atoms): 11 to 135 s each on 16 vCPUs (AMD EPYC).", "r²SCAN+rVV10 single point of a slab in our DFT code, 3 runs (24 to 90 atoms): 15 to 113 s each on 16 vCPUs (AMD EPYC)."]}